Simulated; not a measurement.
{"subject": "Diffusion of the Ni vacancy along the Σ3 (112)[1-10] symmetric tilt boundary of NiAl (CsCl type)", "series": ["Vacancies, alone or with a guest, diffusing along the Σ3 (112)[1-10] symmetric tilt boundary of NiAl (CsCl type), in which the moving element changes", "Diffusion of the Ni vacancy along grain boundaries of NiAl (CsCl type), in which the boundary changes"], "method": "Plane-wave PAW r²SCAN, at a cutoff of 480 eV, with no spin–orbit coupling, zero-point energy, tunnelling or entropy. The periodic cell has 176 sites and one defect, 9.5 Å from its images. Its size is fixed, as are the atoms at its second boundary, 13.0 Å away. The perfect crystal's cell has 128 sites, and meshes that are about as dense. A learned potential proposed the defect's forms and the hops between them, some of several atoms at once, within about 4.5 Å of the boundary. An optimiser of ours then relaxed on r²SCAN's forces the forms that might be lowest, and the forms and saddles of the lowest routes, aiming at 0.03 eV/Å, on 5 k-points and with a Gaussian smearing of 0.25 eV. Those runs had no spin. Hops in which atoms pass from site to site in a ring round the cell, or that take an antisite about half its width from the rest of the defect, were left out. Each relaxed hop was traced from end to end, in steps that move no atom by more than about 1 Å, so a short one may have no points but its ends and its top. No frequencies were calculated. Each energy is a single point on 29 k-points, with a search for lower electronic states, extrapolated from a smearing of 0.15 eV. There the program solves a few k-points and interpolates to the rest, and the search's trials take a coarser mesh. The other methods are such single points on r²SCAN's deciding structures, on 29 k-points, scaled to their own volume of NiAl: PBEsol (360 eV, lengths × 0.9993) and RPBE (360 eV, lengths × 1.0186). Lengths, charges and moments are r²SCAN's. A route is a chain of hops that carries the defect on without end, at least partly along the named direction, and its migration barrier is its highest point over that defect's lowest form. Either element could hop into the vacancy, making antisites near it (up to three in the search's starts), so the defect is any such group that lacks one Ni atom, and it travels whole. Routes that need a second vacancy are left out. The clean boundary has the crystal's composition, and a strongly bound defect may mean that a real one doesn't. Each migration barrier counts from the lowest state in its own cell, so where the boundary binds the mover it can have a higher one than the crystal and still carry more.", "known_errors": "In random cases without a gap, a second search, twice as hard and on another potential, changed the easiest direction's value by 0.03 eV on average (2% of the mean value), and by over 0.1 eV in 4 of 32, and the other direction's by 0.02 eV on average (1% of the mean value), and by over 0.1 eV in 3 of 32. In tests, mostly of metals' grain boundaries, a new search in a cell of about twice the area changed the easiest direction's value by 0.15 eV on average (8% of the mean value), and by over 0.1 eV in 7 of 12, and the other direction's by 0.13 eV on average (6% of the mean value), and by over 0.1 eV in 3 of 11. One ordered boundary or interface at 0 K isn't a real one, which is more disordered and has many routes. ", "lab_check": "Too few measurements could be compared to pass or fail our migration barriers in conducting compounds. The mean error of r²SCAN was 1.56 eV for 3 loosely measured activation energies of guests in films of TiN (205% of their size, with all of ours too high). Such measurements disagree widely, and a film may have open gaps between its grains.", "clean_boundary": {"method": "r²SCAN", "crystal": "CsCl type", "sigma": 3, "disorientation_deg": 60.0, "energy_J_m2": 0.427, "excess_volume_A": 0.12, "roomiest_hole_radius_A": 1.81, "roomiest_hole_radius_in_the_bulk_A": 1.6, "repeat_in_coincidence_cells": 1, "found_by": "A search of 1,011 trials on interatomic potentials, ranked by the learned PET-MAD, varied the grains' slide, the boundary's number of atoms and its repeat, at the crystal's composition. r²SCAN relaxed the lowest candidates, and this is the lowest of those that ended soundly, or the simplest that ties with it."}, "doubts": ["Some of these results are doubtful; see the notes after them."], "in_the_perfect_crystal": [{"defect": "the Ni vacancy", "searched": {"PET-MAD": {"starts": 131, "forms": 58, "paths": 58}, "r²SCAN": {"forms": 8, "paths": 1, "further_tops_looked_at": 1}}, "forms": [{"form": "A", "emptiest_Ni_site_before_it_was_emptied": {"neighbours_A": {"Al": [2.48, 2.48, 2.48, 2.48, 2.48, 2.48, 2.48, 2.48], "Ni": [2.86, 2.86, 2.86, 2.86, 2.86, 2.86]}, "next_atom_beyond_those_A": 4.05, "Voronoi_volume_A3": 11.7}, "nearest_atom_to_that_site_now_A": 2.42, "over_the_lowest_form_eV": {"r²SCAN": 0.0}}, {"form": "B", "antisites": ["Al on Ni, 5.0 Å from the empty site", "Ni on Al, 2.5 Å from the empty site"], "element_of_the_empty_site": "Ni", "emptiest_Ni_site_before_it_was_emptied": {"neighbours_A": {"Al": [2.48, 2.48, 2.48, 2.48, 2.48, 2.48, 2.48, 2.48], "Ni": [2.86, 2.86, 2.86, 2.86, 2.86, 2.86]}, "next_atom_beyond_those_A": 4.05, "Voronoi_volume_A3": 11.7}, "nearest_atom_to_that_site_now_A": 2.22, "over_the_lowest_form_eV": {"r²SCAN": 2.16}}, {"form": "C", "antisites": ["Al on Ni, 4.0 Å from the empty site", "Ni on Al, 2.5 Å from the empty site"], "element_of_the_empty_site": "Ni", "emptiest_Ni_site_before_it_was_emptied": {"neighbours_A": {"Al": [2.48, 2.48, 2.48, 2.48, 2.48, 2.48, 2.48, 2.48], "Ni": [2.86, 2.86, 2.86, 2.86, 2.86, 2.86]}, "next_atom_beyond_those_A": 4.05, "Voronoi_volume_A3": 11.7}, "nearest_atom_to_that_site_now_A": 2.24, "over_the_lowest_form_eV": {"r²SCAN": 2.18}}, {"form": "D", "antisites": ["Al on Ni, 5.0 Å from the empty site", "Ni on Al, 4.7 Å from the empty site"], "element_of_the_empty_site": "Ni", "emptiest_Ni_site_before_it_was_emptied": {"neighbours_A": {"Al": [2.48, 2.48, 2.48, 2.48, 2.48, 2.48, 2.48, 2.48], "Ni": [2.86, 2.86, 2.86, 2.86, 2.86, 2.86]}, "next_atom_beyond_those_A": 4.05, "Voronoi_volume_A3": 11.7}, "nearest_atom_to_that_site_now_A": 2.21, "over_the_lowest_form_eV": {"r²SCAN": 2.27}}, {"form": "E", "antisites": ["Al on Ni, 4.0 Å from the empty site", "Ni on Al, 4.7 Å from the empty site"], "element_of_the_empty_site": "Ni", "emptiest_Ni_site_before_it_was_emptied": {"neighbours_A": {"Al": [2.48, 2.48, 2.48, 2.48, 2.48, 2.48, 2.48, 2.48], "Ni": [2.86, 2.86, 2.86, 2.86, 2.86, 2.86]}, "next_atom_beyond_those_A": 4.05, "Voronoi_volume_A3": 11.7}, "nearest_atom_to_that_site_now_A": 2.35, "over_the_lowest_form_eV": {"r²SCAN": 2.28}}, {"form": "F", "antisites": ["Al on Ni, 2.9 Å from the empty site", "Ni on Al, 2.5 Å from the empty site"], "element_of_the_empty_site": "Ni", "emptiest_Ni_site_before_it_was_emptied": {"neighbours_A": {"Al": [2.48, 2.48, 2.48, 2.48, 2.48, 2.48, 2.48, 2.48], "Ni": [2.86, 2.86, 2.86, 2.86, 2.86, 2.86]}, "next_atom_beyond_those_A": 4.05, "Voronoi_volume_A3": 11.7}, "nearest_atom_to_that_site_now_A": 2.31, "over_the_lowest_form_eV": {"r²SCAN": 2.4}}, {"form": "G", "antisites": ["Al on Ni, 2.9 Å from the empty site", "Ni on Al, 4.7 Å from the empty site"], "element_of_the_empty_site": "Ni", "emptiest_Ni_site_before_it_was_emptied": {"neighbours_A": {"Al": [2.48, 2.48, 2.48, 2.48, 2.48, 2.48, 2.48, 2.48], "Ni": [2.86, 2.86, 2.86, 2.86, 2.86, 2.86]}, "next_atom_beyond_those_A": 4.05, "Voronoi_volume_A3": 11.7}, "nearest_atom_to_that_site_now_A": 2.43, "over_the_lowest_form_eV": {"r²SCAN": 2.49}}, {"form": "H", "antisites": ["Al on Ni, 5.0 Å from the empty site", "Ni on Al, 2.5 Å from the empty site"], "element_of_the_empty_site": "Ni", "emptiest_Ni_site_before_it_was_emptied": {"neighbours_A": {"Al": [2.48, 2.48, 2.48, 2.48, 2.48, 2.48, 2.48, 2.48], "Ni": [2.86, 2.86, 2.86, 2.86, 2.86, 2.86]}, "next_atom_beyond_those_A": 4.05, "Voronoi_volume_A3": 11.7}, "nearest_atom_to_that_site_now_A": 2.07, "over_the_lowest_form_eV": {"r²SCAN": 2.59}}], "main_hops": [{"hop": 1, "between_forms": ["A", "A"], "atoms_that_move_A": [["Ni", 2.95]], "Ni_at_the_top": {"neighbours_A": {"Al": [2.23, 2.25, 2.25, 2.27]}, "next_atom_beyond_those_A": 3.16, "Voronoi_volume_A3": 15.3}, "top_over_its_two_ends_eV": {"r²SCAN": [2.79, 2.79]}, "top_over_the_lowest_form_eV": {"r²SCAN": 2.79}}], "lowest_route_in_any_direction": {"hops_in_a_repeat": 1, "repeat_A": 2.86, "highest_hop": 1, "migration_barrier_eV": {"r²SCAN": 2.79, "PBEsol": 2.64, "RPBE": 2.38}}}], "at_the_boundary": [{"defect": "the Ni vacancy", "searched": {"PET-MAD": {"starts": 791, "forms": 252, "paths": 1048}, "r²SCAN": {"forms": 8, "paths": 9, "further_tops_looked_at": 7}}, "forms": [{"form": "A", "emptiest_Ni_site_before_it_was_emptied": {"height_A": 2.35, "neighbours_A": {"Al": [2.43, 2.43, 2.47, 2.49, 2.49, 2.5, 2.5, 2.52], "Ni": [2.85, 2.85, 2.89, 2.89, 2.9, 2.9]}, "next_atom_beyond_those_A": 4.01, "Voronoi_volume_A3": 11.8}, "nearest_atom_to_that_site_now_A": 2.31, "over_the_lowest_form_eV": {"r²SCAN": 0.0}}, {"form": "B", "emptiest_Ni_site_before_it_was_emptied": {"height_A": 3.58, "neighbours_A": {"Al": [2.43, 2.46, 2.47, 2.47, 2.47, 2.49, 2.49, 2.5], "Ni": [2.82, 2.83, 2.85, 2.85, 2.9, 2.9]}, "next_atom_beyond_those_A": 4.03, "Voronoi_volume_A3": 11.6}, "nearest_atom_to_that_site_now_A": 2.31, "over_the_lowest_form_eV": {"r²SCAN": 0.09}}, {"form": "C", "emptiest_Ni_site_before_it_was_emptied": {"height_A": 1.26, "neighbours_A": {"Al": [2.45, 2.45, 2.45, 2.46, 2.51, 2.54, 2.54], "Ni": [2.52, 2.82, 2.85, 2.85, 2.88, 2.88]}, "next_atom_beyond_those_A": 3.54, "Voronoi_volume_A3": 12.0}, "nearest_atom_to_that_site_now_A": 2.29, "over_the_lowest_form_eV": {"r²SCAN": 0.13}}, {"form": "D", "emptiest_Ni_site_before_it_was_emptied": {"height_A": 0.0, "neighbours_A": {"Al": [2.48, 2.48, 2.52, 2.52, 2.55, 2.55, 2.55, 2.55], "Ni": [2.88, 2.88, 2.88, 2.88, 2.89, 2.89]}, "next_atom_beyond_those_A": 4.04, "Voronoi_volume_A3": 12.3}, "nearest_atom_to_that_site_now_A": 2.38, "over_the_lowest_form_eV": {"r²SCAN": 0.56}}, {"form": "E", "antisites": ["Ni on Al, 2.5 Å from the empty site"], "atoms_between_sites": ["Al"], "element_of_the_empty_site": "Ni", "emptiest_Ni_site_before_it_was_emptied": {"height_A": 1.26, "neighbours_A": {"Al": [2.45, 2.45, 2.45, 2.46, 2.51, 2.54, 2.54], "Ni": [2.52, 2.82, 2.85, 2.85, 2.88, 2.88]}, "next_atom_beyond_those_A": 3.54, "Voronoi_volume_A3": 12.0}, "nearest_atom_to_that_site_now_A": 1.94, "over_the_lowest_form_eV": {"r²SCAN": 1.06}}, {"form": "F", "antisites": ["Al on Ni, 4.0 Å from the empty site", "Ni on Al, 2.4 Å from the empty site"], "element_of_the_empty_site": "Ni", "emptiest_Ni_site_before_it_was_emptied": {"height_A": 2.35, "neighbours_A": {"Al": [2.43, 2.43, 2.47, 2.49, 2.49, 2.5, 2.5, 2.52], "Ni": [2.85, 2.85, 2.89, 2.89, 2.9, 2.9]}, "next_atom_beyond_those_A": 4.01, "Voronoi_volume_A3": 11.8}, "nearest_atom_to_that_site_now_A": 2.22, "over_the_lowest_form_eV": {"r²SCAN": 1.1}}, {"form": "G", "antisites": ["Al on Ni, 2.8 Å from the empty site", "Ni on Al, 4.7 Å from the empty site"], "element_of_the_empty_site": "Ni", "emptiest_Ni_site_before_it_was_emptied": {"height_A": 2.35, "neighbours_A": {"Al": [2.43, 2.43, 2.47, 2.49, 2.49, 2.5, 2.5, 2.52], "Ni": [2.85, 2.85, 2.89, 2.89, 2.9, 2.9]}, "next_atom_beyond_those_A": 4.01, "Voronoi_volume_A3": 11.8}, "nearest_atom_to_that_site_now_A": 2.27, "over_the_lowest_form_eV": {"r²SCAN": 1.27}}, {"form": "H", "antisites": ["Al on Ni, 4.1 Å from the empty site", "Ni on Al, 4.7 Å from the empty site"], "element_of_the_empty_site": "Ni", "emptiest_Ni_site_before_it_was_emptied": {"height_A": 3.58, "neighbours_A": {"Al": [2.43, 2.46, 2.47, 2.47, 2.47, 2.49, 2.49, 2.5], "Ni": [2.82, 2.83, 2.85, 2.85, 2.9, 2.9]}, "next_atom_beyond_those_A": 4.03, "Voronoi_volume_A3": 11.6}, "nearest_atom_to_that_site_now_A": 2.31, "over_the_lowest_form_eV": {"r²SCAN": 1.3}}], "main_hops": [{"hop": 1, "between_forms": ["A", "D"], "atoms_that_move_A": [["Ni", 2.93]], "Ni_at_the_top": {"height_A": 0.91, "neighbours_A": {"Al": [2.35, 2.35, 2.38, 2.72, 2.84, 2.85, 2.86, 3.0], "Ni": [2.56, 2.56]}, "next_atom_beyond_those_A": 3.35, "Voronoi_volume_A3": 14.5}, "top_over_its_two_ends_eV": {"r²SCAN": [2.29, 1.72]}, "top_over_the_lowest_form_eV": {"r²SCAN": 2.29}}, {"hop": 2, "between_forms": ["C", "D"], "atoms_that_move_A": [["Ni", 2.93]], "Ni_at_the_top": {"height_A": 0.49, "neighbours_A": {"Al": [2.22, 2.33, 2.35, 2.41], "Ni": [2.35]}, "next_atom_beyond_those_A": 3.01, "Voronoi_volume_A3": 15.1}, "top_over_its_two_ends_eV": {"r²SCAN": [2.18, 1.74]}, "top_over_the_lowest_form_eV": {"r²SCAN": 2.31}}, {"hop": 3, "between_forms": ["A", "C"], "atoms_that_move_A": [["Ni", 2.97]], "Ni_at_the_top": {"height_A": 1.57, "neighbours_A": {"Al": [2.27, 2.31]}, "next_atom_beyond_those_A": 2.62, "Voronoi_volume_A3": 14.7}, "top": "A saddle that converged only to 0.11 eV/Å.", "top_over_its_two_ends_eV": {"r²SCAN": [2.21]}}], "lowest_route_along_[1-10]": {"hops_in_a_repeat": 2, "repeat_A": {"[1-10]": 4.05, "[11-1]": 0.0}, "highest_hop": 2, "migration_barrier_eV": {"r²SCAN": 2.31, "PBEsol": 2.2, "RPBE": 1.97}}, "lowest_route_along_[11-1]": {"highest_hop": 3}}], "result": {"in the perfect crystal": {"migration_barrier_eV": {"r²SCAN": 2.79, "PBEsol": 2.64, "RPBE": 2.38}}, "along [1-10]": {"migration_barrier_eV": {"r²SCAN": 2.31, "PBEsol": 2.2, "RPBE": 1.97}}, "segregation_energy_eV_negative_if_bound": {"r²SCAN": -0.01, "PBEsol": -0.01, "RPBE": -0.01}, "easiest_top_over_the_lowest_state_in_the_perfect_crystal_eV": {"r²SCAN": 2.3, "PBEsol": 2.18, "RPBE": 1.97}, "easiest_direction_less_the_perfect_crystal_eV": {"r²SCAN": -0.48, "PBEsol": -0.45, "RPBE": -0.4}, "with_the_segregation_energy_counted": {"about": "That difference plus the segregation energy is the change in the activation energy of the flux that this defect carries, while it's dilute and in equilibrium with the perfect crystal. A strongly bound one soon fills its sites, and then gains less. Another defect may carry more.", "easiest_direction_less_the_perfect_crystal_eV": {"r²SCAN": -0.49, "PBEsol": -0.46, "RPBE": -0.41}, "agreement": "The methods agree on the sign. In r²SCAN, PBEsol and RPBE that flux has a lower activation energy along the boundary. They span 0.08 eV, or 16% of the largest."}, "log10_rates": {"about": "The common logarithm of (kT/h) exp(−E/kT), per second, with that migration barrier as E. The prefactor is assumed, and entropies and correlation are left out, so it may be off by a few powers of ten. It's for a defect that is already there.", "at_100_C": {"easiest direction": {"r²SCAN": -18.3, "PBEsol": -16.8, "RPBE": -13.7, "spread": 4.6}, "perfect crystal": {"r²SCAN": -24.8, "PBEsol": -22.8, "RPBE": -19.3, "spread": 5.5}}, "at_400_C": {"easiest direction": {"r²SCAN": -4.1, "PBEsol": -3.3, "RPBE": -1.6, "spread": 2.5}, "perfect crystal": {"r²SCAN": -7.7, "PBEsol": -6.6, "RPBE": -4.7, "spread": 3.0}}}}, "structures": {"of": "the Ni vacancy, at the boundary, relaxed in r²SCAN", "cell_A": [[8.0999, 4.9602, 0.0], [-8.0999, 4.9602, 0.0], [0.0, 0.0, 25.9508]], "boundary_at_z_A": 12.98, "symbols": "Al Al Al Al Al Al Al Al Al Al Al Al Ni Ni Ni Ni Ni Ni Ni Ni Ni Ni Ni Ni Al Al Al Al Al Al Al Al Al Al Al Al Al Al Al Al Al Al Al Al Al Al Al Al Al Al Al Al Al Al Al Al Al Al Al Al Al Al Al Al Al Al Al Al Al Al Al Al Al Al Al Al Al Al Al Al Al Al Al Al Al Al Al Al Al Al Al Al Al Al Al Al Al Al Al Al Ni Ni Ni Ni Ni Ni Ni Ni Ni Ni Ni Ni Ni Ni Ni Ni Ni Ni Ni Ni Ni Ni Ni Ni Ni Ni Ni Ni Ni Ni Ni Ni Ni Ni Ni Ni Ni Ni Ni Ni Ni Ni Ni Ni Ni Ni Ni Ni Ni Ni Ni Ni Ni Ni Ni Ni Ni Ni Ni Ni Ni Ni Ni Ni Ni Ni Ni Ni Ni Ni Ni Ni Ni Ni Ni", "lowest_form_A": [[-1.01, 5.8, 0.0], [-3.04, 7.44, 1.31], [-3.04, 7.44, 24.64], [3.04, 0.83, 0.0], [1.01, 2.48, 1.31], [1.01, 2.48, 24.64], [3.04, 5.8, 0.0], [1.01, 7.44, 1.31], [1.01, 7.44, 24.64], [7.09, 5.8, 0.0], [5.06, 7.44, 1.31], [5.06, 7.44, 24.64], [-1.01, 8.28, 0.0], [-3.04, 9.89, 1.26], [-3.04, 9.89, 24.69], [3.04, 3.32, 0.0], [1.01, 4.93, 1.26], [1.01, 4.93, 24.69], [3.04, 8.28, 0.0], [1.01, 9.89, 1.26], [1.01, 9.89, 24.69], [7.09, 8.28, 0.0], [5.06, 9.89, 1.26], [5.06, 9.89, 24.69], [-1.01, 9.1, 2.38], [-3.04, 5.79, 3.56], [-1.01, 7.46, 4.73], [-3.04, 9.11, 5.9], [-1.01, 5.8, 7.06], [-3.04, 7.47, 8.29], [-1.05, 9.11, 9.43], [-3.04, 5.83, 10.58], [-1.11, 7.51, 11.63], [-3.04, 9.07, 12.94], [-1.02, 7.42, 14.25], [-3.04, 5.76, 15.36], [-1.01, 9.07, 16.53], [-3.04, 7.42, 17.7], [-1.01, 5.77, 18.88], [-3.04, 9.09, 20.04], [-1.01, 7.44, 21.22], [-3.04, 5.78, 22.39], [-1.01, 9.1, 23.56], [3.04, 4.14, 2.38], [1.01, 0.83, 3.56], [3.04, 2.5, 4.73], [1.02, 4.15, 5.92], [3.04, 0.83, 7.06], [1.0, 2.5, 8.25], [3.07, 4.15, 9.43], [1.01, 0.85, 10.59], [3.13, 2.55, 11.63], [1.0, 4.14, 12.97], [3.04, 2.46, 14.25], [1.01, 0.81, 15.35], [3.04, 4.12, 16.53], [1.01, 2.46, 17.69], [3.04, 0.81, 18.88], [1.01, 4.13, 20.03], [3.04, 2.48, 21.22], [1.01, 0.82, 22.39], [3.04, 4.13, 23.56], [3.04, 9.1, 2.38], [1.01, 5.79, 3.56], [3.04, 7.45, 4.73], [1.01, 9.11, 5.92], [3.03, 5.8, 7.06], [1.02, 7.46, 8.25], [3.03, 9.11, 9.42], [1.01, 5.81, 10.59], [3.03, 7.49, 11.66], [1.02, 9.1, 12.97], [3.04, 7.41, 14.27], [1.01, 5.77, 15.35], [3.04, 9.07, 16.53], [1.01, 7.42, 17.69], [3.04, 5.77, 18.88], [1.01, 9.09, 20.03], [3.04, 7.44, 21.22], [1.01, 5.78, 22.39], [3.04, 9.1, 23.56], [7.09, 9.1, 2.38], [5.06, 5.79, 3.56], [7.09, 7.45, 4.73], [5.06, 9.11, 5.92], [7.1, 5.8, 7.06], [5.06, 7.47, 8.25], [7.09, 9.11, 9.42], [5.06, 5.74, 10.59], [7.09, 7.49, 11.66], [5.06, 9.08, 12.97], [7.08, 7.41, 14.27], [5.06, 5.76, 15.34], [7.09, 9.07, 16.53], [5.06, 7.42, 17.69], [7.09, 5.77, 18.88], [5.06, 9.09, 20.04], [7.09, 7.44, 21.22], [5.06, 5.78, 22.39], [7.09, 9.09, 23.56], [-1.01, 6.61, 2.36], [-3.04, 8.29, 3.58], [-1.01, 4.98, 4.73], [-3.04, 6.64, 5.89], [-1.02, 8.27, 7.11], [-3.04, 9.96, 8.2], [-0.99, 6.6, 9.38], [-1.03, 5.06, 11.71], [-3.04, 6.59, 12.98], [-1.02, 4.97, 14.23], [-3.04, 8.25, 15.33], [-1.01, 6.58, 16.55], [-3.04, 9.89, 17.7], [-1.01, 8.24, 18.85], [-3.04, 6.62, 20.06], [-1.01, 4.96, 21.21], [-3.04, 8.28, 22.37], [-1.01, 6.6, 23.6], [3.04, 1.65, 2.36], [1.01, 3.33, 3.58], [3.04, 0.02, 4.73], [1.02, 1.68, 5.88], [3.04, 3.31, 7.11], [1.01, 4.98, 8.26], [3.02, 1.64, 9.38], [1.05, 3.34, 10.62], [3.05, 0.1, 11.71], [1.01, 1.66, 12.96], [3.04, 0.01, 14.23], [1.01, 3.3, 15.31], [3.04, 1.62, 16.55], [1.01, 4.94, 17.7], [3.04, 3.28, 18.85], [1.01, 1.66, 20.06], [3.04, 0.0, 21.21], [1.01, 3.32, 22.37], [3.04, 1.64, 23.6], [3.04, 6.61, 2.35], [1.01, 8.29, 3.58], [3.04, 4.98, 4.73], [1.01, 6.64, 5.88], [3.04, 8.27, 7.09], [1.02, 9.94, 8.26], [3.05, 6.6, 9.4], [0.98, 8.3, 10.62], [3.02, 5.04, 11.74], [1.01, 6.62, 12.96], [3.03, 4.97, 14.23], [1.01, 8.26, 15.31], [3.04, 6.58, 16.55], [1.01, 9.9, 17.7], [3.04, 8.24, 18.85], [1.01, 6.62, 20.06], [3.04, 4.96, 21.21], [1.01, 8.28, 22.37], [3.04, 6.6, 23.6], [7.09, 6.61, 2.35], [5.06, 8.28, 3.59], [7.09, 4.98, 4.73], [5.06, 6.63, 5.9], [7.09, 8.27, 7.09], [5.06, 9.95, 8.24], [7.07, 6.6, 9.4], [5.06, 8.28, 10.61], [7.1, 5.04, 11.74], [5.06, 6.59, 12.94], [7.09, 4.97, 14.23], [5.06, 8.25, 15.32], [7.09, 6.58, 16.55], [5.06, 9.89, 17.71], [7.09, 8.24, 18.85], [5.06, 6.62, 20.06], [7.09, 4.96, 21.21], [5.06, 8.28, 22.37], [7.09, 6.6, 23.6]], "top_of_the_easiest_route_A": [[-1.01, 5.8, 0.0], [-3.04, 7.44, 1.31], [-3.04, 7.44, 24.64], [3.04, 0.83, 0.0], [1.01, 2.48, 1.31], [1.01, 2.48, 24.64], [3.04, 5.8, 0.0], [1.01, 7.44, 1.31], [1.01, 7.44, 24.64], [7.09, 5.8, 0.0], [5.06, 7.44, 1.31], [5.06, 7.44, 24.64], [-1.01, 8.28, 0.0], [-3.04, 9.89, 1.26], [-3.04, 9.89, 24.69], [3.04, 3.32, 0.0], [1.01, 4.93, 1.26], [1.01, 4.93, 24.69], [3.04, 8.28, 0.0], [1.01, 9.89, 1.26], [1.01, 9.89, 24.69], [7.09, 8.28, 0.0], [5.06, 9.89, 1.26], [5.06, 9.89, 24.69], [-1.01, 9.11, 2.38], [-3.04, 5.8, 3.56], [-1.01, 7.47, 4.72], [-3.04, 9.14, 5.9], [-1.01, 5.84, 7.06], [-3.04, 7.5, 8.23], [-1.01, 9.2, 9.39], [-3.08, 5.82, 10.49], [-0.87, 7.74, 11.62], [-3.02, 9.03, 12.98], [-1.02, 7.36, 14.26], [-3.02, 5.76, 15.26], [-1.01, 9.04, 16.54], [-3.04, 7.39, 17.7], [-1.01, 5.74, 18.89], [-3.04, 9.07, 20.04], [-1.01, 7.42, 21.23], [-3.04, 5.77, 22.39], [-1.01, 9.09, 23.57], [3.04, 4.14, 2.38], [1.01, 0.84, 3.56], [3.04, 2.51, 4.72], [1.01, 4.18, 5.92], [3.04, 0.86, 7.04], [1.0, 2.53, 8.23], [3.05, 4.18, 9.4], [1.01, 0.86, 10.57], [3.04, 2.51, 11.64], [1.01, 4.14, 12.97], [3.02, 2.44, 14.28], [0.99, 0.79, 15.36], [3.03, 4.09, 16.54], [1.02, 2.43, 17.7], [3.04, 0.79, 18.88], [1.02, 4.11, 20.04], [3.04, 2.46, 21.22], [1.01, 0.81, 22.39], [3.04, 4.13, 23.57], [3.04, 9.1, 2.38], [1.01, 5.8, 3.56], [3.04, 7.47, 4.71], [1.01, 9.14, 5.9], [3.03, 5.82, 7.06], [1.02, 7.49, 8.22], [3.05, 9.14, 9.37], [0.96, 5.81, 10.63], [3.03, 7.45, 11.67], [1.06, 9.11, 12.97], [3.03, 7.39, 14.29], [1.02, 5.74, 15.36], [3.03, 9.05, 16.54], [1.01, 7.4, 17.7], [3.04, 5.74, 18.89], [1.01, 9.07, 20.04], [3.04, 7.42, 21.23], [1.01, 5.77, 22.39], [3.04, 9.09, 23.57], [7.09, 9.11, 2.38], [5.06, 5.8, 3.56], [7.09, 7.47, 4.72], [5.07, 9.14, 5.89], [7.09, 5.84, 7.07], [5.06, 7.49, 8.24], [7.08, 9.18, 9.43], [5.05, 5.82, 10.59], [7.08, 7.61, 11.68], [4.95, 9.02, 13.02], [7.08, 7.34, 14.27], [5.07, 5.75, 15.36], [7.09, 9.04, 16.57], [5.06, 7.4, 17.71], [7.09, 5.74, 18.89], [5.06, 9.07, 20.03], [7.09, 7.42, 21.23], [5.06, 5.78, 22.39], [7.09, 9.09, 23.57], [-1.01, 6.62, 2.35], [-3.04, 8.3, 3.58], [-1.01, 5.0, 4.73], [-3.03, 6.66, 5.87], [-1.01, 8.32, 7.07], [-3.04, 9.98, 8.22], [-1.0, 6.7, 9.39], [-3.01, 8.29, 10.62], [-1.87, 5.96, 12.48], [-0.94, 4.81, 14.3], [-3.04, 8.25, 15.36], [-1.02, 6.56, 16.55], [-3.04, 9.87, 17.7], [-1.01, 8.22, 18.86], [-3.04, 6.6, 20.07], [-1.02, 4.95, 21.22], [-3.04, 8.27, 22.37], [-1.01, 6.6, 23.6], [3.04, 1.65, 2.35], [1.01, 3.34, 3.58], [3.04, 0.04, 4.72], [1.01, 1.71, 5.88], [3.03, 3.33, 7.08], [1.0, 5.02, 8.27], [3.01, 1.7, 9.37], [1.03, 3.34, 10.58], [3.04, 0.06, 11.69], [1.04, 1.66, 12.94], [3.0, -0.02, 14.28], [1.0, 3.28, 15.33], [3.05, 1.6, 16.53], [1.01, 4.92, 17.72], [3.04, 3.25, 18.86], [1.01, 1.64, 20.07], [3.04, -0.01, 21.21], [1.01, 3.31, 22.37], [3.04, 1.64, 23.6], [3.04, 6.61, 2.35], [1.01, 8.3, 3.57], [3.03, 4.99, 4.73], [1.01, 6.67, 5.88], [3.05, 8.29, 7.06], [1.02, 9.97, 8.22], [3.03, 6.63, 9.39], [1.09, 8.31, 10.54], [3.03, 5.0, 11.71], [1.02, 6.61, 12.98], [3.06, 4.93, 14.24], [1.0, 8.23, 15.32], [3.04, 6.56, 16.56], [1.01, 9.87, 17.71], [3.03, 8.22, 18.86], [1.01, 6.6, 20.07], [3.04, 4.95, 21.22], [1.01, 8.27, 22.37], [3.04, 6.6, 23.6], [7.08, 6.62, 2.36], [5.06, 8.3, 3.58], [7.08, 5.0, 4.74], [5.06, 6.66, 5.88], [7.08, 8.3, 7.09], [5.08, 9.96, 8.2], [7.07, 6.71, 9.43], [5.04, 8.32, 10.61], [7.09, 5.17, 11.74], [5.06, 6.58, 12.97], [7.08, 4.89, 14.22], [5.06, 8.24, 15.36], [7.08, 6.54, 16.57], [5.07, 9.88, 17.68], [7.09, 8.21, 18.88], [5.06, 6.6, 20.06], [7.09, 4.94, 21.22], [5.06, 8.27, 22.37], [7.09, 6.6, 23.6]]}, "notes_on_the_results": {"doubts": ["For the Ni vacancy, at the boundary: in this narrow cell it can travel through its periodic image, by a closed row of displaced atoms or by leaving a part of itself behind, which is no lone defect's route. Such forms, and the hops whose proposed paths do so, were set aside. "]}, "run_times": ["search for forms and paths on the learned potential PET-MAD, 2 runs (175 atoms): 2,940 to 5,317 s each on 16 vCPUs (AMD EPYC).", "r²SCAN relaxations of forms, paths and saddles in the DFT code, 30 runs (127 to 175 atoms): 167 to 9,538 s each on 8 vCPUs (AMD EPYC, AMD EPYC 9755, Intel Xeon).", "search for forms and paths on the learned potential PET-MAD, 12 runs (127 to 175 atoms): 3 to 1,670 s each on 8 vCPUs (AMD EPYC, AMD EPYC 9755, Intel Xeon).", "r²SCAN relaxations of forms, paths and saddles in the DFT code (175 atoms): 4,898 s on 32 vCPUs (AMD EPYC 9755).", "r²SCAN single point, with a search for lower electronic states, in the DFT code, 8 runs (175 atoms): 630 to 2,445 s each on 16 vCPUs (AMD EPYC, Intel Xeon).", "r²SCAN single point, with a search for lower electronic states, in the DFT code, 3 runs (175 atoms): 48 to 49 s each on one H100.", "PBEsol stresses of the perfect crystal, for its lattice, in the DFT code (2 atoms): 5 s on 16 vCPUs (AMD EPYC).", "PBEsol single point, with a search for lower electronic states, in the DFT code, 2 runs (175 atoms): 280 to 324 s each on 16 vCPUs (AMD EPYC, Intel Xeon).", "PBEsol single point, with a search for lower electronic states, in the DFT code (175 atoms): 23 s on one H100.", "RPBE stresses of the perfect crystal, for its lattice, in the DFT code (2 atoms): 7 s on 16 vCPUs (AMD EPYC).", "RPBE single point, with a search for lower electronic states, in the DFT code, 2 runs (175 atoms): 421 to 755 s each on 16 vCPUs (Intel Xeon).", "RPBE single point, with a search for lower electronic states, in the DFT code, 2 runs (128 to 175 atoms): 18 to 22 s each on one H100.", "r²SCAN single point, with a search for lower electronic states, in the DFT code, 11 runs (127 to 176 atoms): 30 to 47 s each on one H200.", "PBEsol single point, with a search for lower electronic states, in the DFT code, 4 runs (127 to 176 atoms): 19 to 24 s each on one H200.", "RPBE single point, with a search for lower electronic states, in the DFT code, 3 runs (127 to 176 atoms): 18 to 21 s each on one H200."]}